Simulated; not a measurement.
{"formula": "RaHBr", "space_group": "P4/nmm", "property": "orbital make-up of the electronic states", "method": {"name": "r²SCAN+rVV10, with Löwdin's projections of the states", "program": "our DFT code", "known_error": "In our tests on 61 crystals, our DFT code and VASP agreed within 0.05 eV on a centre and 1 point on a share nine times in ten, but another choice of orbitals often changes a share by 10 to 60% of itself, and typically moves a centre by 0.1 eV, or by 0.3 for an early metal's d and 0.7 for a metal's p."}, "notes": ["Our DFT code projects the states on free atoms' orbitals, made orthogonal by Löwdin's method, and our own script averages over energy, so counts and shares are approximate.", "A shell's centre is the mean energy of the middle 80% of its filled states, over all its element's atoms, and its marks are the means around their 10% and 90% points. Its count includes its share of the bonds, so a formally empty shell has one too.", "Energies are from the valence-band top, and states are counted down to −12 eV, or −17 for Br 4p. A shell may have gaps between its marks, so its centre is a mean and needn't be a level. Weight in a distant band can pull a mark far out, and the centre too.", "The shares of the highest filled and the lowest empty state are means over any states that are degenerate with them. Those within 0.3 eV can differ, since a flatter band nearby can outweigh that state.", "The rest of the states lies in shells that aren't named, such as most elements' outer s, or in no orbital, as between the atoms. Most metals' empty p shells aren't projected on, so their neighbours' counts and shares take in part of that weight.", "The empty d shell of Ra is projected on for the shares, and not for the counts.", "The d shell of Ra is wide enough to take in part of the neighbours' states, so its weight in the filled states can be too high.", "These states are calculated without spin–orbit coupling, which would split Br 4p.", "The remaining notes are on the crystal's structure and ground state.", "Nearly all the compounds of Ra from which the hull is built are copies of like elements' compounds, so a missing competing phase is likelier than usual.", "The gap in r²SCAN+rVV10 is typically 20 to 30% too narrow, by our tests."], "structure": {"origin_choice": 2, "cell": {"a": 4.673, "c": 7.461}, "sites": [["Ra", "2c", 0.25, 0.25, 0.196], ["H", "2a", 0.75, 0.25, 0], ["Br", "2c", 0.25, 0.25, 0.6585]], "relaxed_in": "r²SCAN+rVV10", "starting_structure": "a guess, made by putting other elements into another crystal's structure, with its cell estimated from like compounds, by learned potentials and a fit to DFT's volumes"}, "values": {"filled_shells": {"H 1s": {"electrons_per_atom": 1.7, "centre_eV": -0.53, "lower_mark_eV": -3.1, "upper_mark_eV": -0.3}, "Br 4p": {"electrons_per_atom": 5.8, "centre_eV": -2.19, "lower_mark_eV": -2.8, "upper_mark_eV": -1.6}}, "shares_within_0.3_eV_of_the_valence_band_top_percent": {"H 1s": 49, "Br 4p": 28, "Ra 6d": 10, "the rest": 12}, "shares_within_0.3_eV_of_the_conduction_band_bottom_percent": {"Ra 6d": 92, "Br 4p": 1, "the rest": 6}, "shares_of_the_highest_filled_state_percent": {"Br 4p": 43, "H 1s": 41, "Ra 6d": 3, "the rest": 13}, "shares_of_the_lowest_empty_state_percent": {"Ra 6d": 94, "the rest": 6}}, "ground_state": {"method": "r²SCAN+rVV10", "program": "our DFT code", "energy_above_hull_meV_per_atom": 0, "magnetic_order": "none"}, "run_times": {"this_property": ["Our DFT code, r²SCAN+rVV10 single point with density of states, 2 runs (6 atoms, 144 k-points, 1,152-point k-mesh for the density of states): 6 to 10 s each on 16 vCPUs (AMD EPYC).", "Of these, the runs added for the analysis of the shells (methods run: r²SCAN+rVV10) used 96 vCPU-seconds.", "Of these, the runs added for the analysis of the band edges (methods run: r²SCAN+rVV10) used 2.7 vCPU-minutes.", "A calculation may also rest on runs that weren't added for it."]}}